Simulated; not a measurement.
{"subject": "Diffusion of the Ni interstitial along the coincidence interface of NiAl(110) with bcc Ta(110)", "series": ["Interstitials diffusing along the coincidence interface of NiAl(110) with bcc Ta(110), in which the moving element changes", "Diffusion of the Ni interstitial along interfaces of NiAl (CsCl type), in which the liner or cap changes"], "method": "Plane-wave PAW r²SCAN, at a cutoff of 480 eV, with no spin–orbit coupling, zero-point energy, tunnelling or entropy. The periodic cell has 132 sites and one defect, 8.6 Å from its images. Its size is fixed, as are the atoms at its second interface, 16.5 Å away through the NiAl and 9.3 Å on the other side. The perfect crystal's cell has 128 sites, and meshes that are about as dense. A learned potential proposed the defect's forms and the hops between them, some of several atoms at once, from 4.5 Å into the NiAl, where heights are negative, to 1.0 Å beyond the interface. An optimiser of ours then relaxed on r²SCAN's forces the forms that might be lowest, and the forms and saddles of the lowest routes, aiming at 0.03 eV/Å, on 6 k-points and with a Gaussian smearing of 0.25 eV. Those runs had no spin. Hops in which atoms pass from site to site in a ring round the cell, or that take an antisite about half its width from the rest of the defect, were left out. Each relaxed hop was traced from end to end, in steps that move no atom by more than about 1 Å, so a short one may have no points but its ends and its top. No frequencies were calculated. Each energy is a single point on 34 k-points, with a search for lower electronic states, extrapolated from a smearing of 0.15 eV. There the program solves a few k-points and interpolates to the rest, and the search's trials take a coarser mesh. The other methods are such single points on r²SCAN's deciding structures, on 34 k-points, scaled to their own volume of NiAl: PBEsol (360 eV, lengths × 0.9993) and RPBE (360 eV, lengths × 1.0186). Lengths, charges and moments are r²SCAN's. A route is a chain of hops that carries the defect on without end, at least partly along the named direction, and its migration barrier is its highest point over that defect's lowest form. Forms with Ni on the other element's site, beside an extra atom of that, were sought too, and a barrier counts from one if it's lowest. Hops to them weren't sought systematically, though any that turned up count, and that atom wasn't followed away. The clean interface has the crystal's composition, and a strongly bound defect may mean that a real one doesn't. Each migration barrier counts from the lowest state in its own cell, so where the interface binds the mover it can have a higher one than the crystal and still carry more.", "known_errors": "In random cases without a gap, a second search, twice as hard and on another potential, changed the easiest direction's value by 0.03 eV on average (2% of the mean value), and by over 0.1 eV in 4 of 32, and the other direction's by 0.02 eV on average (1% of the mean value), and by over 0.1 eV in 3 of 32. In tests, mostly of metals' grain boundaries, a new search in a cell of about twice the area changed the easiest direction's value by 0.15 eV on average (8% of the mean value), and by over 0.1 eV in 7 of 12, and the other direction's by 0.13 eV on average (6% of the mean value), and by over 0.1 eV in 3 of 11. One ordered boundary or interface at 0 K isn't a real one, which is more disordered and has many routes.", "lab_check": "This sort missed its lab check, of activation energies along wires' interfaces. Differences between liners or caps were off by 0.39 eV, or 128% of their measured size. Real liners and caps are often amorphous, and ours are crystals.", "clean_interface": {"method": "r²SCAN", "surface_cells_of_wire_and_partner": [2, 3], "angle_between_their_shortest_lattice_vectors_deg": 0.0, "wire_strain_percent": 0, "partner_principal_strains_percent": [0.1, 0.1], "wire_thickness_A": 16.5, "partner_thickness_A": 9.3, "wire_atoms_in_a_full_layer": 12, "wire_atoms_added_at_the_interface": 12, "wires_outer_layers": [{"atoms": 12, "spacing_from_the_partners_first_layer_A": 2.31}], "pairs_across_the_interface": {"Al-Ta": {"shortest_A": 2.77, "within_3.49_A": {"pairs_per_nm2": 25.9, "mean_A": 2.9}}, "Ni-Ta": {"shortest_A": 2.67, "within_3.53_A": {"pairs_per_nm2": 25.9, "mean_A": 2.96}}}, "work_of_separation_J_m2": 3.84, "parted_face": "The faces keep the interface's own arrangement or number of atoms, so they aren't both perfect.", "work_of_adhesion_against_a_perfect_face_J_m2": 3.85, "work_of_parting_one_layer_within_the_wire_J_m2": 3.53, "found_by": "learned potentials' searches over translations and the number of the wire's formula units, with the lowest forms relaxed in r²SCAN. The orientation and termination were chosen, and the interface was kept sharp."}, "doubts": ["Some of these results are doubtful; see the notes after them."], "in_the_perfect_crystal": [{"defect": "the Ni interstitial", "searched": {"PET-MAD": {"starts": 82, "forms": 2, "paths": 184}, "r²SCAN": {"forms": 2, "paths": 2, "further_tops_looked_at": 9}}, "forms": [{"form": "A", "atoms_between_sites": ["Ni", "Ni"], "Ni_atom_farthest_off_a_site": {"neighbours_A": {"Ni": [2.08, 2.38, 2.39], "Al": [2.13, 2.13, 2.6, 2.6, 2.61, 2.61]}, "next_atom_beyond_those_A": 2.91, "Voronoi_volume_A3": 10.3, "from_the_nearest_Ni_site_A": 1.04, "Bader_charge_e": -1.79}, "host_atoms_well_off_their_sites": 2, "over_the_lowest_form_eV": {"r²SCAN": 0.0}}, {"form": "B", "atoms_between_sites": ["Al", "Ni"], "Ni_atom_farthest_off_a_site": {"neighbours_A": {"Al": [2.05, 2.27, 2.27], "Ni": [2.14, 2.15]}, "next_atom_beyond_those_A": 2.66, "Voronoi_volume_A3": 10.3, "from_the_nearest_Ni_site_A": 1.6}, "host_atoms_well_off_their_sites": 1, "over_the_lowest_form_eV": {"r²SCAN": 0.22}}], "main_hops": [{"hop": 1, "between_forms": ["A", "B"], "atoms_that_move_A": [["Ni", 0.89]], "Ni_at_the_top": {"neighbours_A": {"Al": [2.05, 2.27, 2.27], "Ni": [2.14, 2.15]}, "next_atom_beyond_those_A": 2.66, "Voronoi_volume_A3": 10.3}, "top": "Its higher end, as no barrier was found between the two.", "top_over_its_two_ends_eV": {"r²SCAN": [0.22, 0.0]}, "top_over_the_lowest_form_eV": {"r²SCAN": 0.22}}], "lowest_route_in_any_direction": {"hops_in_a_repeat": 4, "repeat_A": 5.73, "highest_hop": 1, "migration_barrier_eV": {"r²SCAN": 0.22, "PBEsol": 0.2, "RPBE": 0.18}}}], "at_the_interface": [{"defect": "the Ni interstitial", "searched": {"PET-MAD": {"starts": 255, "forms": 25, "paths": 361}, "r²SCAN": {"forms": 10, "paths": 7, "further_tops_looked_at": 17}}, "forms": [{"form": "A", "atoms_between_sites": ["Ni"], "Ni_atom_farthest_off_a_site": {"height_A": 0.24, "neighbours_A": {"Ni": [2.28, 2.28], "Ta": [2.34, 2.34, 2.45, 2.45], "Al": [2.46, 2.46]}, "next_atom_beyond_those_A": 3.18, "Voronoi_volume_A3": 11.3, "from_the_nearest_Ni_site_A": 1.97, "Bader_charge_e": -1.81}, "host_atoms_well_off_their_sites": 1, "over_the_lowest_form_eV": {"r²SCAN": 0.0}}, {"form": "B", "antisites": ["Al on Ni", "Ni on Al"], "atoms_between_sites": ["Ni"], "Ni_atom_farthest_off_a_site": {"height_A": -1.07, "neighbours_A": {"Al": [2.26, 2.55, 2.66], "Ni": [2.39, 2.39, 2.55, 2.61, 2.69], "Ta": [2.56, 2.8]}, "next_atom_beyond_those_A": 3.05, "Voronoi_volume_A3": 12.3, "from_the_nearest_Ni_site_A": 2.16, "Bader_charge_e": -0.98}, "host_atoms_well_off_their_sites": 3, "over_the_lowest_form_eV": {"r²SCAN": 0.86}}, {"form": "C", "antisites": ["Al on Ni", "Ni on Al"], "atoms_between_sites": ["Ni"], "Ni_atom_farthest_off_a_site": {"height_A": -1.0, "neighbours_A": {"Al": [2.3, 2.54, 2.74], "Ni": [2.38, 2.44, 2.57, 2.63, 2.68], "Ta": [2.65, 2.76, 2.82]}, "next_atom_beyond_those_A": 3.12, "Voronoi_volume_A3": 12.5, "from_the_nearest_Ni_site_A": 2.16, "Bader_charge_e": -0.93}, "host_atoms_well_off_their_sites": 3, "over_the_lowest_form_eV": {"r²SCAN": 1.0}}, {"form": "D", "antisites": ["Al on Ni", "Ni on Al"], "atoms_between_sites": ["Ni"], "Ni_atom_farthest_off_a_site": {"height_A": -1.0, "neighbours_A": {"Al": [2.3, 2.55, 2.76], "Ni": [2.38, 2.44, 2.57, 2.63, 2.68], "Ta": [2.65, 2.76, 2.81]}, "next_atom_beyond_those_A": 3.12, "Voronoi_volume_A3": 12.5, "from_the_nearest_Ni_site_A": 2.17, "Bader_charge_e": -0.93}, "host_atoms_well_off_their_sites": 3, "over_the_lowest_form_eV": {"r²SCAN": 1.01}}, {"form": "E", "antisites": ["Al on Ni", "Ni on Al"], "atoms_between_sites": ["Ni"], "Ni_atom_farthest_off_a_site": {"height_A": -3.38, "neighbours_A": {"Al": [2.32, 2.61, 2.68, 2.7], "Ni": [2.43, 2.46, 2.48, 2.48, 2.5, 2.5, 2.57]}, "next_atom_beyond_those_A": 3.03, "Voronoi_volume_A3": 11.4, "from_the_nearest_Ni_site_A": 2.26}, "host_atoms_well_off_their_sites": 3, "over_the_lowest_form_eV": {"r²SCAN": 1.42}}, {"form": "F", "antisites": ["Ni on Al"], "atoms_between_sites": ["Al"], "Ni_atom_farthest_off_a_site": {"height_A": -1.12, "neighbours_A": {"Al": [2.23, 2.69, 2.73, 2.87], "Ni": [2.37, 2.45, 2.57, 2.59], "Ta": [2.79]}, "next_atom_beyond_those_A": 2.89, "Voronoi_volume_A3": 12.9, "from_the_nearest_Ni_site_A": 2.34, "Bader_charge_e": -0.7}, "host_atoms_well_off_their_sites": 2, "over_the_lowest_form_eV": {"r²SCAN": 1.5}}, {"form": "G", "atoms_between_sites": ["Al", "Ni", "Ni"], "Ni_atom_farthest_off_a_site": {"height_A": -0.92, "neighbours_A": {"Al": [2.16, 2.47, 2.51], "Ni": [2.24, 2.25, 2.71], "Ta": [2.49]}, "next_atom_beyond_those_A": 2.77, "Voronoi_volume_A3": 11.9, "from_the_nearest_Ni_site_A": 1.62}, "host_atoms_well_off_their_sites": 3, "over_the_lowest_form_eV": {"r²SCAN": 1.7}}], "main_hops": [{"hop": 1, "between_forms": ["A", "A"], "atoms_that_move_A": [["Ni", 1.84], ["Ni", 1.84]], "Ni_at_the_top": {"height_A": -0.31, "neighbours_A": {"Ni": [2.22, 2.23], "Al": [2.32, 2.34, 2.81], "Ta": [2.44, 2.58, 2.59, 2.79]}, "next_atom_beyond_those_A": 3.43, "Voronoi_volume_A3": 12.0, "Bader_charge_e": -1.69}, "top_over_its_two_ends_eV": {"r²SCAN": [0.48, 0.48]}, "top_over_the_lowest_form_eV": {"r²SCAN": 0.48}}, {"hop": 2, "between_forms": ["G", "C"], "atoms_that_move_A": [["Ni", 0.96], ["Al", 0.89], ["Ni", 0.86]], "Ni_at_the_top": {"height_A": -0.63, "neighbours_A": {"Al": [2.28, 2.35, 2.36, 2.6, 2.61], "Ni": [2.31], "Ta": [2.41, 2.69, 2.91]}, "next_atom_beyond_those_A": 3.23, "Voronoi_volume_A3": 12.2}, "top": "Its higher end, as no barrier was found between the two.", "top_over_its_two_ends_eV": {"r²SCAN": [0.0, 0.7]}, "top_over_the_lowest_form_eV": {"r²SCAN": 1.7}}, {"hop": 3, "between_forms": ["G", "B"], "atoms_that_move_A": [["Al", 1.61], ["Ni", 1.52], ["Ni", 1.4], ["Al", 1.39], ["Ni", 0.95]], "Al_at_the_top": {"height_A": -1.26, "neighbours_A": {"Ni": [2.17, 2.31, 2.4, 2.51, 2.74, 2.81], "Al": [2.6, 2.66, 2.68], "Ta": [2.87, 2.87]}, "next_atom_beyond_those_A": 3.27, "Voronoi_volume_A3": 12.6}, "top_over_its_two_ends_eV": {"r²SCAN": [0.1, 0.93]}, "top_over_the_lowest_form_eV": {"r²SCAN": 1.8}}, {"hop": 4, "between_forms": ["A", "B"], "atoms_that_move_A": [["Ni", 2.81], ["Ni", 2.12], ["Al", 1.91], ["Ni", 1.7]], "Ni_at_the_top": {"height_A": -0.52, "neighbours_A": {"Al": [2.1, 2.26], "Ni": [2.22, 2.56], "Ta": [2.39, 2.49]}, "next_atom_beyond_those_A": 2.72, "Voronoi_volume_A3": 12.0}, "top_over_its_two_ends_eV": {"r²SCAN": [2.23, 1.37]}, "top_over_the_lowest_form_eV": {"r²SCAN": 2.23}}, {"hop": 5, "between_forms": ["A", "C"], "atoms_that_move_A": [["Ni", 2.42], ["Al", 2.09], ["Ni", 2.06], ["Ni", 1.9]], "Ni_at_the_top": {"height_A": -0.52, "neighbours_A": {"Al": [2.1, 2.26], "Ni": [2.22, 2.56], "Ta": [2.4, 2.49]}, "next_atom_beyond_those_A": 2.71, "Voronoi_volume_A3": 12.0}, "top_over_its_two_ends_eV": {"r²SCAN": [2.27, 1.27]}, "top_over_the_lowest_form_eV": {"r²SCAN": 2.27}}], "lowest_route_along_[001]": {"hops_in_a_repeat": 1, "repeat_A": {"[001]": 2.86, "[1-10]": 0.0}, "highest_hop": 1, "migration_barrier_eV": {"r²SCAN": 0.48, "PBEsol": 0.4, "RPBE": 0.42}}, "lowest_route_along_[1-10]": {"highest_hop": 5, "migration_barrier_eV": {"r²SCAN": 2.27, "PBEsol": 2.13, "RPBE": 2.03}}}], "result": {"in the perfect crystal": {"migration_barrier_eV": {"r²SCAN": 0.22, "PBEsol": 0.2, "RPBE": 0.18}}, "along [001]": {"migration_barrier_eV": {"r²SCAN": 0.48, "PBEsol": 0.4, "RPBE": 0.42}}, "along [1-10]": {"migration_barrier_eV": {"r²SCAN": 2.27, "PBEsol": 2.13, "RPBE": 2.03}}, "segregation_energy_eV_negative_if_bound": {"r²SCAN": -3.14, "PBEsol": -3.15, "RPBE": -2.9}, "easiest_top_over_the_lowest_state_in_the_perfect_crystal_eV": {"r²SCAN": -2.66, "PBEsol": -2.75, "RPBE": -2.48}, "easiest_direction_less_the_perfect_crystal_eV": {"r²SCAN": 0.26, "PBEsol": 0.2, "RPBE": 0.24}, "agreement": "The methods agree on the sign. In r²SCAN, PBEsol and RPBE the migration barrier is higher along the interface. They span 0.06 eV, or 23% of the largest.", "with_the_segregation_energy_counted": {"about": "That difference plus the segregation energy is the change in the activation energy of the flux that this defect carries, while it's dilute and in equilibrium with the perfect crystal. A strongly bound one soon fills its sites, and then gains less. Another defect may carry more.", "easiest_direction_less_the_perfect_crystal_eV": {"r²SCAN": -2.88, "PBEsol": -2.95, "RPBE": -2.66}, "agreement": "The methods agree on the sign. In r²SCAN, PBEsol and RPBE that flux has a lower activation energy along the interface. They span 0.29 eV, or 10% of the largest."}, "log10_rates": {"about": "The common logarithm of (kT/h) exp(−E/kT), per second, with that migration barrier as E. The prefactor is assumed, and entropies and correlation are left out, so it may be off by a few powers of ten. It's for a defect that is already there.", "at_100_C": {"easiest direction": {"r²SCAN": 6.4, "PBEsol": 7.5, "RPBE": 7.2, "spread": 1.1}, "perfect crystal": {"r²SCAN": 9.9, "PBEsol": 10.2, "RPBE": 10.5, "spread": 0.6}}, "at_400_C": {"easiest direction": {"r²SCAN": 9.6, "PBEsol": 10.2, "RPBE": 10.0, "spread": 0.6}, "perfect crystal": {"r²SCAN": 11.5, "PBEsol": 11.6, "RPBE": 11.8, "spread": 0.3}}}}, "structures": {"of": "the Ni interstitial, at the interface, relaxed in r²SCAN", "cell_A": [[8.5906, 0.0, 0.0], [2.8635, 8.0993, 0.0], [1.9081, 0.719, 25.8135]], "interface_at_z_A": 12.91, "symbols": "Al Al Ta Ta Ta Al Al Ta Ta Ta Al Al Ta Ta Ta Ni Ni Ni Ni Ni Ni Al Al Al Al Al Al Al Al Al Al Al Al Ta Ta Ta Ta Ta Ta Ta Ta Ta Al Al Al Al Al Al Al Al Al Al Al Al Al Al Ta Ta Ta Ta Ta Ta Ta Ta Ta Al Al Al Al Al Al Al Al Al Al Al Al Al Al Ta Ta Ta Ta Ta Ta Ta Ta Ta Al Al Ni Ni Ni Ni Ni Ni Ni Ni Ni Ni Ni Ni Ni Ni Ni Ni Ni Ni Ni Ni Ni Ni Ni Ni Ni Ni Ni Ni Ni Ni Ni Ni Ni Ni Ni Ni Ni Ni Ni Ni Ni Ni Ni", "lowest_form_A": [[3.05, 2.42, 23.39], [3.13, 6.41, 23.39], [1.8, 7.04, 21.04], [4.36, 1.77, 21.04], [3.09, 4.4, 21.1], [5.91, 2.42, 23.39], [5.99, 6.41, 23.39], [4.67, 7.04, 21.04], [7.23, 1.77, 21.04], [5.95, 4.4, 21.1], [8.78, 2.42, 23.39], [8.85, 6.41, 23.39], [7.53, 7.04, 21.04], [10.09, 1.77, 21.04], [8.82, 4.4, 21.1], [4.52, 8.46, 23.33], [4.52, 4.42, 23.36], [7.39, 8.46, 23.33], [7.38, 4.42, 23.36], [10.25, 8.46, 23.33], [10.25, 4.42, 23.36], [3.09, 4.42, 25.4], [3.09, 8.47, 25.38], [1.18, 5.73, 1.6], [1.18, 1.68, 1.6], [1.18, 7.76, 3.62], [1.18, 3.71, 3.62], [1.19, 1.69, 5.63], [1.18, 5.74, 5.65], [1.18, 3.72, 7.65], [1.18, 7.76, 7.65], [1.18, 5.75, 9.69], [1.14, 1.7, 9.62], [2.34, 3.18, 14.11], [1.18, 5.76, 14.01], [2.78, 8.42, 14.04], [4.06, 1.71, 16.32], [3.12, 4.43, 16.44], [2.07, 7.1, 16.43], [3.07, 8.46, 18.75], [2.18, 3.07, 18.7], [4.0, 5.74, 18.72], [1.1, 3.8, 11.7], [1.26, 7.71, 11.7], [5.95, 4.42, 25.4], [5.95, 8.47, 25.38], [4.05, 5.73, 1.6], [4.04, 1.68, 1.6], [4.05, 7.76, 3.62], [4.04, 3.71, 3.62], [4.04, 1.69, 5.64], [4.05, 5.74, 5.65], [4.04, 3.72, 7.67], [4.05, 7.77, 7.65], [4.06, 5.73, 9.7], [4.04, 1.7, 9.76], [5.43, 3.32, 14.13], [4.0, 5.77, 14.03], [5.52, 8.21, 14.14], [6.93, 1.71, 16.38], [6.0, 4.44, 16.49], [4.93, 7.08, 16.5], [5.94, 8.47, 18.74], [5.04, 3.06, 18.7], [6.88, 5.74, 18.72], [4.01, 3.7, 11.71], [4.05, 7.7, 11.68], [8.82, 4.42, 25.4], [8.82, 8.47, 25.38], [6.91, 5.73, 1.6], [6.9, 1.68, 1.6], [6.91, 7.76, 3.61], [6.91, 3.71, 3.62], [6.9, 1.69, 5.63], [6.9, 5.74, 5.65], [6.9, 3.72, 7.65], [6.91, 7.77, 7.67], [6.9, 5.77, 9.7], [6.94, 1.7, 9.62], [8.18, 3.1, 14.04], [6.95, 5.75, 14.03], [8.62, 8.35, 14.12], [9.78, 1.7, 16.38], [8.86, 4.42, 16.42], [7.81, 7.09, 16.44], [8.8, 8.46, 18.74], [7.91, 3.07, 18.7], [9.73, 5.74, 18.71], [6.9, 3.81, 11.68], [6.94, 7.81, 11.71], [4.51, 2.37, 25.4], [4.53, 6.47, 25.4], [2.61, 3.7, 1.6], [2.61, 7.75, 1.59], [2.61, 5.74, 3.63], [2.62, 1.68, 3.62], [2.61, 7.77, 5.63], [2.62, 3.72, 5.64], [2.63, 1.7, 7.66], [2.62, 5.74, 7.67], [2.59, 3.7, 9.69], [2.62, 7.76, 9.65], [2.63, 5.7, 11.74], [4.05, 1.71, 13.14], [7.37, 2.37, 25.4], [7.39, 6.47, 25.4], [5.48, 3.7, 1.6], [5.48, 7.75, 1.59], [5.48, 5.74, 3.62], [5.47, 1.68, 3.62], [5.48, 7.76, 5.63], [5.47, 3.71, 5.64], [5.46, 1.69, 7.66], [5.48, 5.74, 7.68], [5.48, 3.7, 9.69], [5.47, 7.8, 9.69], [5.48, 5.75, 11.79], [5.79, 1.7, 11.68], [10.24, 2.37, 25.4], [10.26, 6.47, 25.4], [8.34, 3.7, 1.6], [8.34, 7.75, 1.59], [8.34, 5.74, 3.63], [8.34, 1.68, 3.62], [8.33, 7.76, 5.63], [8.34, 3.71, 5.64], [8.34, 1.69, 7.62], [8.33, 5.75, 7.67], [8.33, 3.73, 9.66], [8.36, 7.8, 9.69], [8.32, 5.8, 11.74], [8.34, 1.7, 11.71], [2.29, 1.7, 11.68]], "top_of_the_easiest_route_A": [[3.05, 2.42, 23.39], [3.13, 6.41, 23.39], [1.8, 7.04, 21.04], [4.36, 1.77, 21.04], [3.09, 4.4, 21.1], [5.91, 2.42, 23.39], [5.99, 6.41, 23.39], [4.67, 7.04, 21.04], [7.23, 1.77, 21.04], [5.95, 4.4, 21.1], [8.78, 2.42, 23.39], [8.85, 6.41, 23.39], [7.53, 7.04, 21.04], [10.09, 1.77, 21.04], [8.82, 4.4, 21.1], [4.52, 8.46, 23.33], [4.52, 4.42, 23.36], [7.39, 8.46, 23.33], [7.38, 4.42, 23.36], [10.25, 8.46, 23.33], [10.25, 4.42, 23.36], [3.09, 4.42, 25.4], [3.09, 8.47, 25.38], [1.18, 5.73, 1.6], [1.18, 1.68, 1.6], [1.18, 7.76, 3.61], [1.18, 3.71, 3.61], [1.2, 1.69, 5.65], [1.18, 5.74, 5.63], [1.18, 3.72, 7.64], [1.18, 7.78, 7.64], [1.18, 5.76, 9.66], [1.21, 1.7, 9.8], [2.43, 3.26, 14.22], [1.16, 5.82, 14.0], [2.78, 8.36, 14.06], [4.07, 1.71, 16.42], [3.13, 4.45, 16.48], [2.07, 7.11, 16.45], [3.06, 8.46, 18.75], [2.18, 3.07, 18.72], [4.01, 5.74, 18.72], [1.14, 3.81, 11.69], [1.22, 7.71, 11.68], [5.95, 4.42, 25.4], [5.95, 8.47, 25.38], [4.05, 5.73, 1.6], [4.04, 1.68, 1.6], [4.04, 7.76, 3.61], [4.04, 3.71, 3.62], [4.03, 1.69, 5.65], [4.05, 5.74, 5.63], [4.04, 3.72, 7.65], [4.06, 7.77, 7.65], [4.05, 5.75, 9.66], [4.02, 1.7, 9.8], [5.31, 3.16, 14.06], [4.04, 5.76, 14.02], [5.67, 8.27, 14.23], [6.93, 1.71, 16.38], [6.0, 4.41, 16.43], [4.94, 7.07, 16.49], [5.94, 8.46, 18.76], [5.05, 3.07, 18.7], [6.89, 5.73, 18.71], [4.01, 3.84, 11.67], [4.09, 7.68, 11.67], [8.82, 4.42, 25.4], [8.82, 8.47, 25.38], [6.91, 5.73, 1.6], [6.91, 1.68, 1.6], [6.91, 7.76, 3.61], [6.91, 3.71, 3.62], [6.91, 1.69, 5.65], [6.91, 5.74, 5.63], [6.91, 3.72, 7.64], [6.91, 7.77, 7.64], [6.91, 5.74, 9.66], [6.91, 1.7, 9.56], [8.16, 3.08, 14.04], [6.93, 5.7, 14.0], [8.53, 8.44, 14.04], [9.79, 1.7, 16.42], [8.85, 4.42, 16.4], [7.81, 7.1, 16.42], [8.8, 8.46, 18.74], [7.91, 3.07, 18.7], [9.73, 5.75, 18.71], [6.88, 3.8, 11.68], [6.96, 7.69, 11.7], [4.51, 2.37, 25.4], [4.53, 6.47, 25.39], [2.61, 3.71, 1.6], [2.61, 7.76, 1.59], [2.61, 5.74, 3.61], [2.61, 1.68, 3.62], [2.62, 7.76, 5.63], [2.61, 3.72, 5.63], [2.61, 1.7, 7.74], [2.61, 5.76, 7.64], [2.6, 3.75, 9.63], [2.64, 7.79, 9.66], [2.6, 5.76, 11.72], [3.73, 1.73, 12.59], [7.38, 2.37, 25.4], [7.39, 6.47, 25.39], [5.48, 3.7, 1.6], [5.48, 7.76, 1.59], [5.48, 5.74, 3.61], [5.48, 1.68, 3.62], [5.48, 7.76, 5.62], [5.47, 3.72, 5.64], [5.43, 1.7, 7.66], [5.48, 5.74, 7.64], [5.46, 3.71, 9.66], [5.49, 7.75, 9.63], [5.49, 5.75, 11.72], [5.72, 1.7, 11.61], [10.24, 2.37, 25.4], [10.26, 6.47, 25.39], [8.34, 3.71, 1.6], [8.34, 7.75, 1.59], [8.34, 5.74, 3.61], [8.34, 1.68, 3.63], [8.33, 7.77, 5.62], [8.35, 3.71, 5.63], [8.39, 1.7, 7.66], [8.34, 5.75, 7.65], [8.35, 3.71, 9.65], [8.33, 7.79, 9.65], [8.34, 5.76, 11.72], [8.1, 1.72, 11.61], [1.5, 1.68, 12.61]]}, "notes_on_the_results": {"doubts": ["For the Ni interstitial, at the interface: in this narrow cell it can travel through its periodic image, by a closed row of displaced atoms or by leaving a part of itself behind, which is no lone defect's route. Such forms, and the hops whose proposed paths do so, were set aside. ", "For the Ni interstitial, at the interface: at its highest point along [1-10] the two sides have sheared by 0.5 Å, which one defect couldn't do to a wide interface, so that barrier may depend on the cell's width.", "For the Ni interstitial, at the interface: its route along [1-10] passes a form with an atom on another element's site, and such routes weren't sought systematically.", "For the Ni interstitial, at the interface: its highest hop along [1-10] moves 4 atoms at once, by 8.5 Å in all, in a cell only 8.6 Å wide, so its barrier may depend on that width."]}, "run_times": ["search for forms and paths on the learned potential PET-MAD, 2 runs (133 atoms): 1,247 to 2,465 s each on 16 vCPUs (AMD EPYC, Intel Xeon).", "r²SCAN relaxations of forms, paths and saddles in the DFT code, 35 runs (129 to 133 atoms): 209 to 9,242 s each on 8 vCPUs (AMD EPYC, AMD EPYC 9755, Intel Xeon).", "search for forms and paths on the learned potential PET-MAD, 17 runs (129 to 133 atoms): 3 to 4,826 s each on 8 vCPUs (AMD EPYC, Intel Xeon).", "r²SCAN single point, with a search for lower electronic states, in the DFT code, 14 runs (128 to 133 atoms): 30 to 53 s each on one H200.", "r²SCAN single point, with a search for lower electronic states, in the DFT code, 2 runs (129 to 133 atoms): 33 to 53 s each on one H100.", "PBEsol stresses of the perfect crystal, for its lattice, in the DFT code (2 atoms): 5 s on 16 vCPUs (AMD EPYC).", "PBEsol single point, with a search for lower electronic states, in the DFT code, 7 runs (128 to 133 atoms): 16 to 28 s each on one H200.", "PBEsol single point, with a search for lower electronic states, in the DFT code (133 atoms): 25 s on one H100.", "RPBE stresses of the perfect crystal, for its lattice, in the DFT code (2 atoms): 7 s on 16 vCPUs (AMD EPYC).", "RPBE single point, with a search for lower electronic states, in the DFT code, 6 runs (129 to 133 atoms): 17 to 29 s each on one H200.", "RPBE single point, with a search for lower electronic states, in the DFT code, 2 runs (128 to 133 atoms): 18 to 27 s each on one H100."]}